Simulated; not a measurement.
{"formula": "Ba3Al4O9", "space_group": "P-1", "property": "infrared spectrum", "method": {"name": "r²SCAN, from the harmonic vibrations at Γ and the Born charges", "program": "dft", "known_error": "In our tests of r²SCAN on 200 measured infrared and Raman lines of 41 crystals, half of the frequencies were within 1.6% and nine in ten within 7%, soft ones worst, but no intensity was compared with a measurement."}, "notes": ["By symmetry, the optical modes are 48Ag, seen in Raman spectra alone; and 45Au, seen in infrared spectra alone.", "Only a few kinds of bond are examined in naming a mode's motion, so it may also stretch others.", "The lines are at their harmonic, transverse frequencies. Stability away from Γ wasn't calculated. Intensities are areas, averaged over directions and for a mole of the formula as it's written. A relative one has the largest as 100, and is null where symmetry forbids the line. Only the main shares of the kinetic energy are given.", "The remaining notes are on the crystal's structure and ground state.", "The gap in r²SCAN is typically 20 to 30% too narrow, by our tests."], "values": {"infrared_active_lines": 45, "strongest_line_cm-1": 765, "its_intensity_km_per_mol": 1218, "total_intensity_km_per_mol": 9663, "highest_polar_longitudinal_frequency_cm-1": 890, "lines": [{"frequency_cm-1": 55, "symmetry": "Ag", "relative_intensity": null, "raman_active": true, "kinetic_energy": "Ba 70%, O 21%"}, {"frequency_cm-1": 60, "symmetry": "Ag", "relative_intensity": null, "raman_active": true, "kinetic_energy": "Ba 86%"}, {"frequency_cm-1": 65, "symmetry": "Au", "relative_intensity": 0, "raman_active": false, "kinetic_energy": "Ba 92%"}, {"frequency_cm-1": 66, "symmetry": "Ag", "relative_intensity": null, "raman_active": true, "kinetic_energy": "Ba 86%"}, {"frequency_cm-1": 78, "symmetry": "Au", "relative_intensity": 2, "raman_active": false, "kinetic_energy": "Ba 79%, O 17%"}, {"frequency_cm-1": 80, "symmetry": "Au", "relative_intensity": 2, "raman_active": false, "kinetic_energy": "Ba 57%, O 33%"}, {"frequency_cm-1": 81, "symmetry": "Ag", "relative_intensity": null, "raman_active": true, "kinetic_energy": "Ba 91%"}, {"frequency_cm-1": 84, "symmetry": "Ag", "relative_intensity": null, "raman_active": true, "kinetic_energy": "Ba 79%, O 15%"}, {"frequency_cm-1": 88, "symmetry": "Au", "relative_intensity": 3, "raman_active": false, "kinetic_energy": "Ba 77%, O 15%"}, {"frequency_cm-1": 94, "symmetry": "Au", "relative_intensity": 3, "raman_active": false, "kinetic_energy": "Ba 72%, O 21%"}, {"frequency_cm-1": 96, "symmetry": "Ag", "relative_intensity": null, "raman_active": true, "kinetic_energy": "Ba 93%"}, {"frequency_cm-1": 99, "symmetry": "Ag", "relative_intensity": null, "raman_active": true, "kinetic_energy": "Ba 84%"}, {"frequency_cm-1": 106, "symmetry": "Ag", "relative_intensity": null, "raman_active": true, "kinetic_energy": "Ba 94%"}, {"frequency_cm-1": 116, "symmetry": "Au", "relative_intensity": 0, "raman_active": false, "kinetic_energy": "Ba 88%"}, {"frequency_cm-1": 117, "symmetry": "Ag", "relative_intensity": null, "raman_active": true, "kinetic_energy": "Ba 76%, O 17%"}, {"frequency_cm-1": 120, "symmetry": "Au", "relative_intensity": 15, "raman_active": false, "kinetic_energy": "Ba 50%, O 31%, Al 19%"}, {"frequency_cm-1": 127, "symmetry": "Ag", "relative_intensity": null, "raman_active": true, "kinetic_energy": "O 57%, Ba 25%, Al 18%"}, {"frequency_cm-1": 132, "symmetry": "Ag", "relative_intensity": null, "raman_active": true, "kinetic_energy": "O 44%, Ba 37%, Al 19%"}, {"frequency_cm-1": 132, "symmetry": "Au", "relative_intensity": 3, "raman_active": false, "kinetic_energy": "Ba 81%"}, {"frequency_cm-1": 143, "symmetry": "Au", "relative_intensity": 26, "raman_active": false, "kinetic_energy": "O 40%, Ba 40%, Al 20%"}, {"frequency_cm-1": 148, "symmetry": "Ag", "relative_intensity": null, "raman_active": true, "kinetic_energy": "O 73%, Al 20%"}, {"frequency_cm-1": 176, "symmetry": "Au", "relative_intensity": 20, "raman_active": false, "kinetic_energy": "O 55%, Ba 25%, Al 20%"}, {"frequency_cm-1": 178, "symmetry": "Ag", "relative_intensity": null, "raman_active": true, "kinetic_energy": "O 60%, Al 30%"}, {"frequency_cm-1": 181, "symmetry": "Au", "relative_intensity": 2, "raman_active": false, "kinetic_energy": "O 67%, Al 22%"}, {"frequency_cm-1": 188, "symmetry": "Ag", "relative_intensity": null, "raman_active": true, "kinetic_energy": "O 71%, Al 19%"}, {"frequency_cm-1": 203, "symmetry": "Au", "relative_intensity": 12, "raman_active": false, "kinetic_energy": "O 76%"}, {"frequency_cm-1": 205, "symmetry": "Ag", "relative_intensity": null, "raman_active": true, "kinetic_energy": "O 60%, Al 25%"}, {"frequency_cm-1": 208, "symmetry": "Au", "relative_intensity": 3, "raman_active": false, "kinetic_energy": "O 82%, Al 15%"}, {"frequency_cm-1": 213, "symmetry": "Ag", "relative_intensity": null, "raman_active": true, "kinetic_energy": "O 66%, Al 27%"}, {"frequency_cm-1": 226, "symmetry": "Au", "relative_intensity": 3, "raman_active": false, "kinetic_energy": "O 75%, Al 21%"}, {"frequency_cm-1": 227, "symmetry": "Ag", "relative_intensity": null, "raman_active": true, "kinetic_energy": "O 71%, Al 25%"}, {"frequency_cm-1": 230, "symmetry": "Ag", "relative_intensity": null, "raman_active": true, "kinetic_energy": "O 67%, Al 31%"}, {"frequency_cm-1": 235, "symmetry": "Ag", "relative_intensity": null, "raman_active": true, "kinetic_energy": "O 76%, Al 22%"}, {"frequency_cm-1": 238, "symmetry": "Au", "relative_intensity": 16, "raman_active": false, "kinetic_energy": "O 76%, Al 17%"}, {"frequency_cm-1": 249, "symmetry": "Au", "relative_intensity": 1, "raman_active": false, "kinetic_energy": "O 76%, Al 22%"}, {"frequency_cm-1": 251, "symmetry": "Ag", "relative_intensity": null, "raman_active": true, "kinetic_energy": "O 66%, Al 30%"}, {"frequency_cm-1": 265, "symmetry": "Ag", "relative_intensity": null, "raman_active": true, "kinetic_energy": "O 70%, Al 26%"}, {"frequency_cm-1": 283, "symmetry": "Au", "relative_intensity": 4, "raman_active": false, "kinetic_energy": "O 83%"}, {"frequency_cm-1": 283, "symmetry": "Au", "relative_intensity": 3, "raman_active": false, "kinetic_energy": "O 83%, Al 16%"}, {"frequency_cm-1": 299, "symmetry": "Ag", "relative_intensity": null, "raman_active": true, "kinetic_energy": "O 78%, Al 21%"}, {"frequency_cm-1": 302, "symmetry": "Au", "relative_intensity": 5, "raman_active": false, "kinetic_energy": "O 64%, Al 35%"}, {"frequency_cm-1": 307, "symmetry": "Ag", "relative_intensity": null, "raman_active": true, "kinetic_energy": "O 74%, Al 24%"}, {"frequency_cm-1": 311, "symmetry": "Au", "relative_intensity": 4, "raman_active": false, "kinetic_energy": "O 64%, Al 34%"}, {"frequency_cm-1": 317, "symmetry": "Ag", "relative_intensity": null, "raman_active": true, "kinetic_energy": "O 68%, Al 30%"}, {"frequency_cm-1": 319, "symmetry": "Au", "relative_intensity": 11, "raman_active": false, "kinetic_energy": "O 84%"}, {"frequency_cm-1": 326, "symmetry": "Ag", "relative_intensity": null, "raman_active": true, "kinetic_energy": "O 80%, Al 19%"}, {"frequency_cm-1": 346, "symmetry": "Au", "relative_intensity": 11, "raman_active": false, "kinetic_energy": "O 71%, Al 29%"}, {"frequency_cm-1": 348, "symmetry": "Ag", "relative_intensity": null, "raman_active": true, "kinetic_energy": "O 74%, Al 25%"}, {"frequency_cm-1": 355, "symmetry": "Au", "relative_intensity": 18, "raman_active": false, "kinetic_energy": "O 68%, Al 31%"}, {"frequency_cm-1": 371, "symmetry": "Au", "relative_intensity": 28, "raman_active": false, "kinetic_energy": "O 62%, Al 38%"}, {"frequency_cm-1": 373, "symmetry": "Ag", "relative_intensity": null, "raman_active": true, "kinetic_energy": "O 63%, Al 36%"}, {"frequency_cm-1": 382, "symmetry": "Au", "relative_intensity": 15, "raman_active": false, "kinetic_energy": "O 76%, Al 23%"}, {"frequency_cm-1": 389, "symmetry": "Ag", "relative_intensity": null, "raman_active": true, "kinetic_energy": "O 69%, Al 30%"}, {"frequency_cm-1": 400, "symmetry": "Ag", "relative_intensity": null, "raman_active": true, "kinetic_energy": "O 68%, Al 31%"}, {"frequency_cm-1": 404, "symmetry": "Au", "relative_intensity": 7, "raman_active": false, "kinetic_energy": "O 80%, Al 20%"}, {"frequency_cm-1": 414, "symmetry": "Au", "relative_intensity": 10, "raman_active": false, "kinetic_energy": "O 65%, Al 34%"}, {"frequency_cm-1": 426, "symmetry": "Au", "relative_intensity": 30, "raman_active": false, "kinetic_energy": "O 78%, Al 21%"}, {"frequency_cm-1": 434, "symmetry": "Ag", "relative_intensity": null, "raman_active": true, "kinetic_energy": "O 84%, Al 16%"}, {"frequency_cm-1": 448, "symmetry": "Ag", "relative_intensity": null, "raman_active": true, "kinetic_energy": "O 82%, Al 18%"}, {"frequency_cm-1": 458, "symmetry": "Au", "relative_intensity": 3, "raman_active": false, "kinetic_energy": "O 62%, Al 38%"}, {"frequency_cm-1": 482, "symmetry": "Ag", "relative_intensity": null, "raman_active": true, "kinetic_energy": "O 75%, Al 25%"}, {"frequency_cm-1": 525, "symmetry": "Ag", "relative_intensity": null, "raman_active": true, "kinetic_energy": "O 76%, Al 24%"}, {"frequency_cm-1": 534, "symmetry": "Au", "relative_intensity": 6, "raman_active": false, "kinetic_energy": "O 74%, Al 26%"}, {"frequency_cm-1": 534, "symmetry": "Ag", "relative_intensity": null, "raman_active": true, "kinetic_energy": "O 70%, Al 30%"}, {"frequency_cm-1": 541, "symmetry": "Au", "relative_intensity": 27, "raman_active": false, "kinetic_energy": "O 67%, Al 33%"}, {"frequency_cm-1": 568, "symmetry": "Au", "relative_intensity": 24, "raman_active": false, "kinetic_energy": "O 67%, Al 33%"}, {"frequency_cm-1": 578, "symmetry": "Ag", "relative_intensity": null, "raman_active": true, "kinetic_energy": "O 58%, Al 42%", "motion": "stretches Al–O"}, {"frequency_cm-1": 593, "symmetry": "Au", "relative_intensity": 14, "raman_active": false, "kinetic_energy": "O 57%, Al 43%", "motion": "stretches Al–O"}, {"frequency_cm-1": 604, "symmetry": "Au", "relative_intensity": 18, "raman_active": false, "kinetic_energy": "Al 65%, O 35%", "motion": "stretches Al–O"}, {"frequency_cm-1": 619, "symmetry": "Ag", "relative_intensity": null, "raman_active": true, "kinetic_energy": "Al 58%, O 41%", "motion": "stretches Al–O"}, {"frequency_cm-1": 628, "symmetry": "Au", "relative_intensity": 32, "raman_active": false, "kinetic_energy": "Al 63%, O 37%", "motion": "stretches Al–O"}, {"frequency_cm-1": 632, "symmetry": "Ag", "relative_intensity": null, "raman_active": true, "kinetic_energy": "Al 65%, O 35%", "motion": "stretches Al–O"}, {"frequency_cm-1": 646, "symmetry": "Ag", "relative_intensity": null, "raman_active": true, "kinetic_energy": "O 56%, Al 44%", "motion": "stretches Al–O"}, {"frequency_cm-1": 666, "symmetry": "Au", "relative_intensity": 31, "raman_active": false, "kinetic_energy": "Al 61%, O 39%", "motion": "stretches Al–O"}, {"frequency_cm-1": 674, "symmetry": "Ag", "relative_intensity": null, "raman_active": true, "kinetic_energy": "Al 69%, O 31%", "motion": "stretches Al–O"}, {"frequency_cm-1": 695, "symmetry": "Ag", "relative_intensity": null, "raman_active": true, "kinetic_energy": "O 70%, Al 30%", "motion": "stretches Al–O"}, {"frequency_cm-1": 697, "symmetry": "Au", "relative_intensity": 31, "raman_active": false, "kinetic_energy": "O 68%, Al 32%", "motion": "stretches Al–O"}, {"frequency_cm-1": 748, "symmetry": "Ag", "relative_intensity": null, "raman_active": true, "kinetic_energy": "O 61%, Al 39%", "motion": "stretches Al–O"}, {"frequency_cm-1": 753, "symmetry": "Au", "relative_intensity": 24, "raman_active": false, "kinetic_energy": "O 61%, Al 39%", "motion": "stretches Al–O"}, {"frequency_cm-1": 761, "symmetry": "Ag", "relative_intensity": null, "raman_active": true, "kinetic_energy": "O 63%, Al 37%", "motion": "stretches Al–O"}, {"frequency_cm-1": 765, "symmetry": "Au", "relative_intensity": 100, "raman_active": false, "kinetic_energy": "O 67%, Al 33%", "motion": "stretches Al–O"}, {"frequency_cm-1": 767, "symmetry": "Ag", "relative_intensity": null, "raman_active": true, "kinetic_energy": "O 65%, Al 35%", "motion": "stretches Al–O"}, {"frequency_cm-1": 775, "symmetry": "Au", "relative_intensity": 52, "raman_active": false, "kinetic_energy": "O 55%, Al 45%", "motion": "stretches Al–O"}, {"frequency_cm-1": 792, "symmetry": "Au", "relative_intensity": 65, "raman_active": false, "kinetic_energy": "O 72%, Al 28%", "motion": "stretches Al–O"}, {"frequency_cm-1": 793, "symmetry": "Ag", "relative_intensity": null, "raman_active": true, "kinetic_energy": "O 74%, Al 26%", "motion": "stretches Al–O"}, {"frequency_cm-1": 795, "symmetry": "Ag", "relative_intensity": null, "raman_active": true, "kinetic_energy": "O 73%, Al 27%", "motion": "stretches Al–O"}, {"frequency_cm-1": 814, "symmetry": "Au", "relative_intensity": 55, "raman_active": false, "kinetic_energy": "O 78%, Al 22%", "motion": "stretches Al–O"}, {"frequency_cm-1": 820, "symmetry": "Ag", "relative_intensity": null, "raman_active": true, "kinetic_energy": "O 73%, Al 27%", "motion": "stretches Al–O"}, {"frequency_cm-1": 829, "symmetry": "Au", "relative_intensity": 34, "raman_active": false, "kinetic_energy": "O 76%, Al 24%", "motion": "stretches Al–O"}, {"frequency_cm-1": 849, "symmetry": "Ag", "relative_intensity": null, "raman_active": true, "kinetic_energy": "O 80%, Al 20%", "motion": "stretches Al–O"}, {"frequency_cm-1": 852, "symmetry": "Au", "relative_intensity": 13, "raman_active": false, "kinetic_energy": "O 80%, Al 20%", "motion": "stretches Al–O"}, {"frequency_cm-1": 855, "symmetry": "Ag", "relative_intensity": null, "raman_active": true, "kinetic_energy": "O 79%, Al 21%", "motion": "stretches Al–O"}, {"frequency_cm-1": 869, "symmetry": "Au", "relative_intensity": 4, "raman_active": false, "kinetic_energy": "O 73%, Al 26%", "motion": "stretches Al–O"}]}, "structure": {"cell": {"a": 6.934, "b": 8.154, "c": 9.764, "alpha": 85.05, "beta": 73.61, "gamma": 73.7}, "sites": [["Ba", "2i", 0.0485, 0.0545, 0.1945], ["Ba", "2i", 0.1764, 0.5607, 0.1523], ["Ba", "2i", 0.3032, 0.2176, 0.4627], ["Al", "2i", 0.2607, 0.7221, 0.433], ["Al", "2i", 0.3338, 0.5581, 0.7323], ["Al", "2i", 0.414, 0.1848, 0.8057], ["Al", "2i", 0.4339, 0.8225, 0.9112], ["O", "2i", 0.0386, 0.7902, 0.371], ["O", "2i", 0.2044, 0.6995, 0.6196], ["O", "2i", 0.2317, 0.382, 0.7913], ["O", "2i", 0.2809, 0.0292, 0.8796], ["O", "2i", 0.2953, 0.6813, 0.8825], ["O", "2i", 0.3101, 0.2308, 0.1939], ["O", "2i", 0.3985, 0.5183, 0.3546], ["O", "2i", 0.4162, 0.7982, 0.0947], ["O", "2i", 0.4236, 0.8656, 0.3731]], "relaxed_in": "r²SCAN", "starting_structure": "a guess, made by putting other elements into another crystal's structure, and relaxing or resizing it with learned potentials"}, "ground_state": {"method": "r²SCAN", "program": "dft", "energy_above_hull_meV_per_atom": 0, "magnetic_order": "none"}, "notes_on_the_results": {"notes": ["The Born charges, as means over directions and each element's atoms, are 2.61 for Ba, 2.48 for Al and −1.97 for O. A line's dipole needn't follow from the mean Born charges, since their principal values run from −2.56 to −1.37 for O."]}, "run_times": {"this_property": ["r²SCAN DFPT Γ-point phonons, permittivity and Born charges with their ground state (32 atoms, 24 k-points, further k-points of its own for the field's response): 89 s on 16 vCPUs (AMD EPYC)."]}}